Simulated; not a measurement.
{"property": "wetting of a surface by a metal: the energies of its first pseudomorphic layers", "metal": "Ag", "substrate": "Au(111)", "series": ["Whole layers on Au(111), by the metal", "Whole layers of Ag, by the substrate"], "slab": "The slab was cut from the bulk crystal, and its lowest 2 atoms are held. Its cell has 8 atoms.", "method": "Plane-wave PAW DFT, with a dipole correction, a 17×17 k-mesh and 0.15 eV of Gaussian smearing, from which the energies are extrapolated to none. r²SCAN+rVV10 (cutoff 450 eV) chose the structures. PBEsol (420 eV), rev-vdW-DF2 (420 eV) and RPBE (420 eV) relaxed those again wherever they give a value, with no wider search. Each of these has its own lattice constant. In the DFT code each final energy had a search for lower electronic states with collinear spins, which doesn't try every magnetic order. There is no spin–orbit, zero-point or thermal term, and no vibrations were calculated. The free atom is in each method's lowest state, which needn't be the real atom's.", "search": "Each layer has one atom in the face's smallest cell. It was relaxed from each deep hollow of the best stack so far. Each method then relaxed the best again from a shifted start with no symmetry, while the other places may be saddles. The buried layer began as the first, with its atom and the substrate's top one swapped. The face's smallest cell allows nothing with a longer period, such as a slightly denser or looser layer, a dislocation, a ripple, or an alloy or antiferromagnetic order within a layer, any of which could lie lower. The clean face is unreconstructed too, which favours wetting where the real one reconstructs.", "definitions": "A layer's energy is the best stack's with it less the best without it, for each atom, over the unstrained bulk metal. If the first is negative, a whole layer is lower than large islands on this bare surface, so the metal wets it in equilibrium. If it's positive, this pseudomorphic layer alone doesn't wet.", "known_errors": "This method missed our own mark against measurements. In r²SCAN+rVV10 the first layer's sign gave the observed growth in 29 of 35 pairs, and wrongly said 'wets' in 1 and 'does not wet' in 5, while guessing that metals alone are wetted gets 29. Most of the latter misses are cobalt's. Real growth needn't be in equilibrium, and no nitride or carbide was among those pairs. On twelve of their own faces, metals' layers, which should be zero, were within 0.04 eV of it (about 1% of their cohesive energies). The smallest cell can hold a layer that isn't stable. Growing a stack layer by layer can miss a lower one. ", "layers'_energies_over_the_bulk_metal_eV": {"layer 1": {"r²SCAN+rVV10": -0.04, "PBEsol": -0.01, "rev-vdW-DF2": -0.03, "RPBE": -0.01}, "layer 2": {"r²SCAN+rVV10": -0.03, "PBEsol": -0.02, "rev-vdW-DF2": -0.02, "RPBE": -0.02}, "layer 3": {"r²SCAN+rVV10": 0.01, "PBEsol": 0.01, "rev-vdW-DF2": 0.01, "RPBE": 0.0}}, "agreement_on_the_sign": {"layer 1": "too close to tell, as a value is within 0.04 eV of zero", "layer 2": "too close to tell, as a value is within 0.04 eV of zero", "layer 3": "too close to tell, as a value is within 0.04 eV of zero"}, "first_layer's_change_of_the_surface_energy_J_per_m2": {"r²SCAN+rVV10": -0.09, "PBEsol": -0.03, "rev-vdW-DF2": -0.07, "RPBE": -0.03}, "first_layer's_binding_against_free_atoms_eV": {"r²SCAN+rVV10": 3.21, "PBEsol": 3.1, "rev-vdW-DF2": 2.8, "RPBE": 2.03}, "first_layer_buried_under_the_substrate's_top_layer_over_lying_on_it_eV": {"r²SCAN+rVV10": -0.15, "PBEsol": -0.13, "rev-vdW-DF2": -0.12, "RPBE": -0.14}, "free_atom's_unpaired_electrons": {"r²SCAN+rVV10": 1.0, "PBEsol": 1.0, "rev-vdW-DF2": 1.0, "RPBE": 1.0}, "bulk_metal_cohesive_energy_eV": {"r²SCAN+rVV10": 3.17, "PBEsol": 3.09, "rev-vdW-DF2": 2.77, "RPBE": 2.02}, "in_r²SCAN+rVV10": {"surface_cell_ang": [[2.9, 0.0], [1.45, 2.511]], "bulk_metal": "fcc, with a = 4.077 Å", "principal_strains_of_the_layers_percent": {"against its own fcc (111)": [0.6, 0.6]}, "clean_slab": {"work_function_eV": 5.26}, "with 1 layer": {"neighbours_beneath_from_the_first_layer_up": ["3 Au at 2.88 Å, and straight above Au at a depth of 7.10 Å"], "top_layer's_other_places_over_this_one_eV": {"3 Au at 2.89 Å, and straight above Au at a depth of 4.75 Å": 0.01}, "bader_charges_from_the_first_layer_up_e": [0.07], "Hirshfeld_moments_from_the_first_layer_up_muB": [0.0], "top_layer's_d_band_centre_within_-10_to_8_eV_of_the_Fermi_level_eV": -4.29, "work_function_eV": 4.61, "atoms_ang": ["Au 1.450 0.837 2.000", "Au 2.900 1.674 4.368", "Au 0.000 0.000 6.728", "Au 1.450 0.837 9.094", "Au 2.900 1.674 11.465", "Au 0.000 0.001 13.835", "Au 1.450 0.839 16.202", "Au 2.900 1.677 18.590", "Ag 4.349 2.514 20.938"]}, "with 2 layers": {"neighbours_beneath_from_the_first_layer_up": ["3 Au at 2.88 Å, and straight above Au at a depth of 7.12 Å", "1 Ag at 2.86 Å and 2 Ag at 2.87 Å, and straight above Au at a depth of 7.07 Å"], "top_layer's_other_places_over_this_one_eV": {"3 Ag at 2.87 Å, and straight above Au at a depth of 4.68 Å": 0.01}, "bader_charges_from_the_first_layer_up_e": [0.11, -0.02], "Hirshfeld_moments_from_the_first_layer_up_muB": [0.0, 0.0], "top_layer's_d_band_centre_within_-10_to_8_eV_of_the_Fermi_level_eV": -4.38, "work_function_eV": 4.49, "atoms_ang": ["Au 1.450 0.837 2.000", "Au 2.900 1.674 4.368", "Au -0.001 0.001 6.729", "Au 1.447 0.840 9.106", "Au 2.897 1.678 11.479", "Au -0.004 0.006 13.855", "Au 1.444 0.844 16.229", "Au 2.893 1.683 18.632", "Ag 4.343 2.521 20.978", "Ag 5.793 3.358 23.303"]}, "with 3 layers": {"neighbours_beneath_from_the_first_layer_up": ["2 Au at 2.88 Å and 1 Au at 2.89 Å, and straight above Au at a depth of 7.12 Å", "3 Ag at 2.87 Å, and straight above Au at a depth of 7.08 Å", "2 Ag at 2.87 Å and 1 Ag at 2.88 Å, and straight above Au at a depth of 7.02 Å"], "top_layer's_other_places_over_this_one_eV": {"3 Ag at 2.88 Å, and straight above Ag at a depth of 4.68 Å": 0.0}, "bader_charges_from_the_first_layer_up_e": [0.1, 0.02, -0.03], "Hirshfeld_moments_from_the_first_layer_up_muB": [0.0, 0.0, 0.0], "top_layer's_d_band_centre_within_-10_to_8_eV_of_the_Fermi_level_eV": -4.38, "work_function_eV": 4.44, "atoms_ang": ["Au 1.450 0.837 2.000", "Au 2.900 1.674 4.368", "Au 0.000 -0.002 6.729", "Au 1.449 0.834 9.100", "Au 2.898 1.669 11.474", "Au -0.001 -0.006 13.845", "Au 1.448 0.831 16.217", "Au 2.898 1.667 18.613", "Ag 4.346 2.504 20.962", "Ag 5.796 3.341 23.293", "Ag 7.245 4.178 25.630"]}, "with the buried layer": {"top_atoms_ang": ["Au 0.000 0.040 13.850", "Au 1.450 0.884 16.243", "Ag 2.900 1.725 18.573", "Au 4.349 2.564 20.912"]}}, "run_times": ["r²SCAN+rVV10 relaxation of a bulk metal in the DFT code, 2 runs (1 atoms): 8 s each on 8 vCPUs (AMD EPYC).", "r²SCAN+rVV10 relaxation of a clean slab (8 atoms): 70 s on 16 vCPUs (AMD EPYC).", "r²SCAN+rVV10 relaxation of whole layers, with the search for lower states, in the DFT code, 8 runs (9 to 11 atoms): 128 to 403 s each on 8 vCPUs (AMD EPYC).", "r²SCAN+rVV10 relaxation of whole layers from a shifted start, with no symmetry, in the DFT code, 4 runs (9 to 11 atoms): 70 to 94 s each on 8 vCPUs (AMD EPYC).", "PBEsol relaxation of a bulk metal in the DFT code, 2 runs (1 atoms): 7 to 8 s each on 8 vCPUs (AMD EPYC).", "PBEsol relaxation of a clean slab (8 atoms): 6 s on 16 vCPUs (AMD EPYC).", "PBEsol relaxation of whole layers, with the search for lower states, in the DFT code, 4 runs (9 to 11 atoms): 85 to 168 s each on 8 vCPUs (AMD EPYC).", "PBEsol relaxation of whole layers from a shifted start, with no symmetry, in the DFT code, 4 runs (9 to 11 atoms): 42 to 56 s each on 8 vCPUs (AMD EPYC).", "rev-vdW-DF2 relaxation of a bulk metal in the DFT code, 2 runs (1 atoms): 6 to 7 s each on 8 vCPUs (AMD EPYC).", "rev-vdW-DF2 relaxation of a clean slab (8 atoms): 6 s on 16 vCPUs (AMD EPYC).", "rev-vdW-DF2 relaxation of whole layers, with the search for lower states, in the DFT code, 4 runs (9 to 11 atoms): 71 to 102 s each on 8 vCPUs (AMD EPYC).", "rev-vdW-DF2 relaxation of whole layers from a shifted start, with no symmetry, in the DFT code, 4 runs (9 to 11 atoms): 35 to 131 s each on 8 vCPUs (AMD EPYC).", "RPBE relaxation of a bulk metal in the DFT code, 2 runs (1 atoms): 7 to 8 s each on 8 vCPUs (AMD EPYC).", "RPBE relaxation of a clean slab (8 atoms): 7 s on 16 vCPUs (AMD EPYC).", "RPBE relaxation of whole layers, with the search for lower states, in the DFT code, 4 runs (9 to 11 atoms): 62 to 136 s each on 8 vCPUs (AMD EPYC).", "RPBE relaxation of whole layers from a shifted start, with no symmetry, in the DFT code, 4 runs (9 to 11 atoms): 90 to 181 s each on 8 vCPUs (AMD EPYC).", "r²SCAN+rVV10 single point of a clean slab, with the search for lower states, in the DFT code (8 atoms): 63 s on 16 vCPUs (AMD EPYC).", "r²SCAN+rVV10 states of a free atom in the DFT code (1 atoms): 28 s on 8 vCPUs (AMD EPYC).", "PBEsol single point of a clean slab, with the search for lower states, in the DFT code (8 atoms): 35 s on 16 vCPUs (AMD EPYC).", "PBEsol states of a free atom in the DFT code (1 atoms): 9 s on 8 vCPUs (AMD EPYC).", "rev-vdW-DF2 single point of a clean slab, with the search for lower states, in the DFT code (8 atoms): 36 s on 16 vCPUs (AMD EPYC).", "rev-vdW-DF2 states of a free atom in the DFT code (1 atoms): 23 s on 8 vCPUs (AMD EPYC).", "RPBE single point of a clean slab, with the search for lower states, in the DFT code (8 atoms): 32 s on 16 vCPUs (AMD EPYC).", "RPBE states of a free atom in the DFT code (1 atoms): 10 s on 8 vCPUs (AMD EPYC)."]}